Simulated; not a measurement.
{"formula": "KRaY(BO3)2", "space_group": "R3m", "property": "effective masses", "method": {"name": "r²SCAN without spin–orbit coupling or phonons, as the bare bands' conductivity masses, averaged over each edge's carriers at 300 K", "program": "The DFT code and BoltzTraP2 26.3.1", "known_error": "In our tests against HSE06 with spin–orbit coupling, r²SCAN's mean masses were 8% off for the electrons of 12 semiconductors and 13% off for the holes of nine, which were mostly too light."}, "notes": ["A carrier's mass is the harmonic mean over directions.", "The distance to the next band is the least at one k-point, among the states within 0.1 eV of the edge.", "Values are capped at 50 mₑ. A heavier mass is only rough, and the interpolation's noise can make it far too light.", "The remaining notes are on the crystal's structure and ground state.", "Nearly all the compounds of Ra from which the hull is built are copies of like elements' compounds, so a missing competing phase is likelier than usual.", "The gap in r²SCAN is typically 20 to 30% too narrow, by our tests."], "structure": {"cell": {"a": 5.481, "c": 18.014}, "sites": [["K", "3a", 0, 0, 0], ["Ra", "3a", 0, 0, 0.4347], ["Y", "3a", 0, 0, 0.2273], ["B", "3a", 0, 0, 0.6371], ["B", "3a", 0, 0, 0.8173], ["O", "9b", 0.1455, 0.8545, 0.8169], ["O", "9b", 0.1875, 0.8125, 0.3033]], "relaxed_in": "r²SCAN", "starting_structure": "a guess, made by putting other elements into another crystal's structure, with its cell estimated from like compounds, by learned potentials and a fit to DFT's volumes"}, "values": {"electron_mass_mₑ": 0.47, "electron_masses_by_direction_mₑ": {"in the ab plane": 0.54, "along c": 0.38}, "electron_density_of_states_mass_mₑ": 0.47, "effective_density_of_conduction_states_at_300_K_per_cm3": 8.2e+18, "conduction_bottom_at": "Γ", "distance_to_the_next_conduction_band_eV": 0.92, "hole_mass_mₑ": 1.8, "hole_masses_by_direction_mₑ": {"in the ab plane": 1.2, "along c": "over 50"}, "hole_density_of_states_mass_mₑ": 3.1, "effective_density_of_valence_states_at_300_K_per_cm3": 1.3e+20, "valence_top_at": "Γ", "distance_to_the_next_valence_band_eV": 0.51}, "ground_state": {"method": "r²SCAN", "program": "dft", "energy_above_hull_meV_per_atom": 0, "magnetic_order": "none"}, "notes_on_the_results": {"notes": ["Holes, whose edge lies at Γ: 1.23 mₑ in the ab plane and 58 along c, with a harmonic mean of 1.83. Their density-of-states mass, with all bands and valleys, is 3.06 mₑ. At the edge's own wavevector, the next band lies 0.59 eV lower. Among the states within 0.1 eV of the edge, that vertical distance falls to about 0.51 eV."]}, "run_times": {"this_property": ["r²SCAN single point with band energies, 3 runs (11 atoms, 108 k-points): from 46 s (bands at 103 k-points) to 65 s (bands at 102 k-points) on 4 vCPUs (Intel Xeon), summing to 2.6 min.", "r²SCAN single point with band energies, 2 runs (11 atoms, 108 k-points, bands at 320 k-points): 29 to 40 s each on 16 vCPUs (Intel Xeon).", "BoltzTraP2, band interpolation and Boltzmann transport (11 atoms, 2 bands, 226 irreducible k-points): 4 s on 4 vCPUs (AMD EPYC).", "Together these used 29 vCPU-minutes."]}}